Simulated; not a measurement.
{"material": "P-3m1 Sb₂Te(0001) on Pnma GeS(100)", "family": "metals on semiconductors and insulators", "design": {"substrate": "GeS", "film": "Sb2Te", "fit": 1}, "method": "One abrupt interface between two stoichiometric slabs in vacuum, at 0 K, with the film strained to the substrate. Indices are on the axes of each space group's standard setting. Each crystal was relaxed beforehand in r²SCAN+rVV10 in VASP. The learned potential PET-MAD ranked its faces and endings, and with D3 chose the arrangement, and but for magnetic metals and some other magnets set the film's thinning and inner displacements and each slab's far face, which DFT holds as they are. r²SCAN+rVV10 in our DFT code (PAW, 480 eV, dipole correction) relaxed up to 6 Å on each side of the interface, and the same atoms of each slab alone, for up to three pairs of endings. The values are those of the pair with the highest work of separation less the cost of its two cuts, which is the potential's less what the bare slabs gain in DFT. Band edges are those of the unstrained bulk crystals in HSE06, plus any spin–orbit shift from r²SCAN in VASP, lined up by the atoms' potentials in each slab's middle, and followed to the interface along any field there.", "check_against_measurements": {"summary": "The barriers were compared with published measurements on 249 pairs, whatever face was measured and with a pair's two barriers related by its measured gap, and were 0.45 eV off for electrons and 0.53 for holes (root mean square), with the largest misses on wide gaps. Their differences between two substrates under one metal beat predicting none, though for electrons only narrowly without the gaps of over 5 eV, but those between two metals on one substrate didn't: they were 0.44 eV off against 0.38, though 70% of those measured at 0.2 eV or more had the right sign. The works were compared with those of 62 pairs, mostly from liquid drops on ceramics or glass and then raised by 28% (the median by which the solid metals' calculated surface energies exceed their liquids' measured surface tensions), and were 0.76 J/m² too high on average, most of all on nitrides, SiC and diamond, and their differences were worse than predicting none (1.04 against 0.54 J/m²). The dipole is unchecked. Where two metals' barriers were calculated to differ by 0.65 eV or more, the measured difference was typically a third of that, so a ranking of metals is the calculation's, and may not hold in real contacts. The 25 electron barriers that were calculated at 0.6 eV or less, with 1.5 eV or more for holes, were 0.5 eV too low on average. About a fifth of the library was added after this comparison: most of its magnets, ordered alloys and semimetals, every crystal of over 24 atoms, and those with Pr, Nd or a noble gas. Eleven electron barriers with those metals, seven of them Cr's, were then 0.77 eV off, or 0.43 without Cr on BN, which was 2.2 eV too low. Three more were stopped unfinished.", "properties": {"electron barrier": {"bar": "missed, with an error in a change of substrate of 0.63 eV, against a bar of 0.40 and 1.31 for predicting no change", "least_change_taken_as_resolved": "0.65 eV"}, "hole barrier": {"bar": "missed, with an error in a change of substrate of 0.80 eV, against a bar of 0.40 and 1.71 for predicting no change", "least_change_taken_as_resolved": "0.8 eV"}}, "failed": {"a barrier's change between two metals on one substrate": "an error of 0.44 eV, against a bar of 0.40 and 0.38 for predicting no change", "work of separation": "an error in a change of 1.04 J/m², against a bar of 0.45 and 0.54 for predicting no change"}}, "known_limit": "Against measurements of liquid metals on crystals with a gap, this method's works of separation did worse than predicting no change. They are those of ideal, clean faces, and can be many times the measured ones, above all on diamond, SiC and nitrides.", "warnings": ["Nothing tests how far the two crystals would react in time, or whether this interface could be grown. Other faces, endings or oxygen contents can give very different values."], "caution": "Some of these results are doubtful; see the notes after them.", "substrate": {"formula": "GeS", "space_group": "Pnma", "lattice_lengths_A": [10.519, 3.602, 4.409], "face": "(100)", "cells_in_the_ending": 1, "outer_planes_before_relaxing": "GeS, GeS at 2.5 Å", "on_the_relaxed_bare_face": "each element's outermost atom lies at a depth of 0.0 Å for Ge and 0.3 Å for S", "hse06_gap_eV": 1.69, "r2scan_rvv10_gap_without_spin_orbit_coupling_eV": 1.3, "spin_orbit_coupling_included": true, "bare_ionisation_energy_eV": 5.15, "bare_electron_affinity_eV": 3.47}, "film": {"formula": "Sb2Te", "space_group": "P-3m1", "lattice_lengths_A": [4.316, 4.316, 17.768], "face": "(0001)", "cells_in_the_ending": 1, "outer_planes_before_relaxing": "Sb, Sb at 1.5 Å", "on_the_relaxed_bare_face": "each element's outermost atom lies at a depth of 0.0 Å for Sb and 8.0 Å for Te", "note": "The lattice lengths are the unstrained crystal's, and the bare levels the strained film's.", "bare_work_function_eV": 4.31}, "fit": "2 cells of Sb₂Te(0001) on 2 of GeS(100), with [11-20] along [001], in 31.8 Å² and 58 atoms; the film is strained by +2.2% and −3.6% in the plane and +1.5% along its normal", "values": {"electron_barrier_eV": 0.92, "hole_barrier_eV": 0.77, "work_of_separation_J_per_m2": 0.34, "shortest_distance_across_A": 3.32, "interface_dipole_eV": -0.08}, "standard_errors": {"work_of_separation_J_per_m2": 0.01, "electron_barrier_eV": 0.02, "hole_barrier_eV": 0.02, "interface_dipole_eV": 0.04, "shortest_distance_across_A": 0.19}, "definitions": {"electron_barrier_eV": "The substrate's conduction edge less the Fermi level.", "hole_barrier_eV": "The Fermi level less the substrate's valence edge.", "work_of_separation_J_per_m2": "The energy to part the interface into two relaxed slabs, with the film still strained.", "shortest_distance_across_A": "The shortest distance between an atom of the substrate and one of the film.", "interface_dipole_eV": "How far joining raises the film's levels against the substrate's, from where a common vacuum level puts them.", "standard_errors": "Rough allowances for tied endings, a field in a slab, charge in r²SCAN's bands or a semimetal's gap on the k-mesh. They aren't statistical, and leave out the method's own error."}, "search": ["the learned potential PET-MAD, with D3's dispersion, relaxed 32 placings of 2 pairs of endings, and has a work of separation of 0.34 J/m² for this one", "GeS ends, before relaxing and in one cell of its face, in GeS, GeS at 2.5 Å", "Sb₂Te ends, before relaxing and in one cell of its face, in Sb, Sb at 1.5 Å"], "other_endings": ["in the same DFT with Sb₂Te ending in Te, Sb at 1.7 Å, which ranks 0.01 J/m² behind: electron barrier 0.95 eV, hole barrier 0.73 eV, dipole −0.01 eV and work of separation 0.32 J/m², with a bare work function of 4.41 eV for Sb₂Te and Te–S nearest across (its joined cell's furthest atom, of Ge, moved 0.18 Å)", "another pair of endings ties with the first, in this ranking or in the potential's alone, so its values could have come first"], "bonding": "shortest distance across 3.32 Å (Sb–Ge, the film's atom first); contacts within 1.17 times their covalent radii and 0.7 Å of both atoms' shortest: none", "structure": {"cell_A": [[0.0, 4.409, 0.0], [-7.204, 0.0, 0.0], [0.0, 0.0, 56.0]], "symbols": "Ge S S Ge Ge S S Ge Ge S S Ge Ge S S Ge Ge S S Ge Ge S S Ge Ge S S Ge Ge S S Ge Ge S S Ge Ge S S Ge Te Sb Te Sb Te Sb Sb Sb Sb Te Sb Te Sb Te Sb Sb Sb Sb", "substrate_atoms": 40, "positions_from_the_learned_potential_A": [[-0.9, 2.65, 6.77], [-2.7, 4.25, 7.08], [-0.9, 2.06, 9.11], [-2.7, 0.46, 9.41], [-0.9, 3.83, 12.13], [-2.7, 2.24, 12.43], [-0.9, 0.03, 14.5], [-2.7, 1.63, 14.8], [-0.9, 2.78, 17.39], [-2.7, 4.38, 17.69], [-0.9, 2.17, 19.76], [-2.7, 0.58, 20.05], [-0.9, 3.83, 22.65], [-2.7, 2.24, 22.95], [-0.9, 0.03, 25.02], [-2.7, 1.63, 25.31], [-0.9, 2.68, 28.05], [-2.7, 4.29, 28.27], [-0.92, 2.09, 30.42], [-2.71, 0.45, 30.66], [-4.5, 2.65, 6.77], [-6.3, 4.25, 7.08], [-4.5, 2.06, 9.11], [-6.3, 0.46, 9.41], [-4.5, 3.83, 12.13], [-6.3, 2.24, 12.43], [-4.5, 0.03, 14.5], [-6.3, 1.63, 14.8], [-4.5, 2.78, 17.39], [-6.3, 4.38, 17.69], [-4.5, 2.17, 19.76], [-6.3, 0.58, 20.05], [-4.5, 3.83, 22.65], [-6.3, 2.24, 22.95], [-4.5, 0.03, 25.02], [-6.3, 1.63, 25.31], [-4.51, 2.69, 28.04], [-6.31, 4.29, 28.35], [-4.5, 2.09, 30.41], [-6.31, 0.5, 30.7], [-0.24, 0.89, 49.23], [-1.39, 3.1, 47.54], [-2.53, 0.9, 45.56], [-0.03, 0.89, 43.63], [-1.21, 3.1, 41.92], [-2.48, 0.89, 39.3], [-0.03, 0.9, 37.78], [-1.15, 3.12, 35.46], [-2.32, 0.92, 33.95], [-3.84, 3.1, 49.23], [-4.99, 0.9, 47.54], [-6.13, 3.1, 45.56], [-3.64, 3.1, 43.63], [-4.81, 0.89, 41.92], [-6.08, 3.1, 39.3], [-3.64, 3.1, 37.78], [-4.78, 0.89, 35.45], [-5.94, 3.09, 33.9]], "relaxed_positions_A": [[-0.9, 2.65, 6.77], [-2.7, 4.25, 7.08], [-0.9, 2.06, 9.11], [-2.7, 0.46, 9.41], [-0.9, 3.83, 12.13], [-2.7, 2.24, 12.43], [-0.9, 0.03, 14.5], [-2.7, 1.63, 14.8], [-0.9, 2.78, 17.39], [-2.7, 4.38, 17.69], [-0.9, 2.17, 19.76], [-2.7, 0.58, 20.05], [-0.9, 3.83, 22.65], [-2.7, 2.24, 22.95], [-0.9, 0.03, 25.02], [-2.7, 1.63, 25.31], [-0.91, 2.69, 28.04], [-2.71, 4.3, 28.26], [-0.93, 2.1, 30.41], [-2.72, 0.46, 30.64], [-4.5, 2.65, 6.77], [-6.3, 4.25, 7.08], [-4.5, 2.06, 9.11], [-6.3, 0.46, 9.41], [-4.5, 3.83, 12.13], [-6.3, 2.24, 12.43], [-4.5, 0.03, 14.5], [-6.3, 1.63, 14.8], [-4.5, 2.78, 17.39], [-6.3, 4.38, 17.69], [-4.5, 2.17, 19.76], [-6.3, 0.58, 20.05], [-4.5, 3.83, 22.65], [-6.3, 2.24, 22.95], [-4.5, 0.03, 25.02], [-6.3, 1.63, 25.31], [-4.51, 2.7, 28.04], [-6.31, 4.3, 28.34], [-4.5, 2.1, 30.4], [-6.32, 0.51, 30.68], [-0.23, 0.9, 49.24], [-1.37, 3.12, 47.56], [-2.52, 0.91, 45.58], [-0.02, 0.91, 43.64], [-1.2, 3.11, 41.93], [-2.47, 0.9, 39.31], [-0.02, 0.9, 37.78], [-1.15, 3.14, 35.43], [-2.32, 0.94, 33.9], [-3.83, 3.11, 49.24], [-4.98, 0.91, 47.56], [-6.12, 3.11, 45.58], [-3.63, 3.11, 43.64], [-4.8, 0.91, 41.93], [-6.07, 3.11, 39.31], [-3.63, 3.11, 37.77], [-4.78, 0.89, 35.41], [-5.93, 3.09, 33.85]], "largest_force_eV_per_A": 0.044}, "notes_on_the_results": {"warnings": ["Sb₂Te has few states at its Fermi level, which its faces, strain or doping can therefore move, and it's calculated without spin–orbit coupling."]}, "run_times": ["structure search with the learned potential PET-MAD and D3 (58 atoms): 129 s on 16 vCPUs (AMD EPYC).", "r²SCAN+rVV10 potentials and edges of a bulk crystal in our DFT code (8 atoms): 6 s on 16 vCPUs (Intel Xeon).", "HSE06 band edges of a bulk crystal in our DFT code (8 atoms): 6 s on 16 vCPUs (AMD EPYC).", "r²SCAN+rVV10 relaxation of a slab in our DFT code, 5 runs (18 to 58 atoms): 19 to 89 s each on 16 vCPUs (AMD EPYC).", "r²SCAN+rVV10 single point of a slab in our DFT code, 2 runs (58 atoms): 157 to 232 s each on 60 vCPUs (Intel Xeon).", "r²SCAN+rVV10 single point of a slab in our DFT code, 3 runs (18 to 40 atoms): 72 to 93 s each on 16 vCPUs (AMD EPYC, Intel Xeon)."]}